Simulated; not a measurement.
{"property": "ideal shear strength", "host": "SiC", "host_structure": "6H", "load": "shear on (0 0 0 1) along [2 -1 -1 0]", "series": ["Ideal strengths of 6H-SiC", "The ideal strength of 6H crystals in shear on (0 0 0 1) along [2 -1 -1 0]"], "definition": "The crystal's (0 0 0 1) planes, whose normal is z, are sheared evenly towards [2 -1 -1 0], which is x, with its atoms and the other five stresses relaxed. The ideal strength is the first peak of the true stress against the engineering strain, along a path that keeps the cell's periodicity and the symmetry that the load leaves. It is an upper bound for a crystal with no defects, and real ones usually fail far below it.", "method": "r²SCAN, PBEsol and RPBE each relaxed the crystal and followed its own path, in VASP 6.6.1 (a patched build), in a cell of 12 atoms with 1,024 k-points and Gaussian smearing of 0.1 eV. All values are from plane waves to 600 eV and the PAW datasets Si and C_GW_new. Stresses were corrected for the basis's Pulay stress. An optimiser of ours relaxed whatever the load's symmetry leaves free, until what was left should change the stress by about 1% or 0.02 GPa, though a point, even the peak, can be some 6% high where the crystal is about to give way. The highest point was then nudged, within that symmetry, and relaxed again more tightly. A fall of under 2% or 0.03 GPa isn't counted as a peak. The peak is the highest calculated point, so its strain can be off by half a step, and its stress can be about 2% low. HSE06 is a single point at r²SCAN's peak, on 25 k-points. Its stress is the slope of its energy along that path, with r²SCAN's change to the finer mesh added, so it only estimates its own peak. The runs had no spin, and at the highest stress a start from parallel moments found no lower state. r²SCAN's path was tested near its highest stress, and further back if it was unstable there. The test took the phonons by finite displacements (Phonopy), at Γ alone, and long waves in every direction from the elastic constants under that stress. It misses instabilities at other wavevectors, and any that has healed by that strain. Wavevectors are in the conventional cell's reciprocal vectors. Gaps are those on the k-mesh. There is no spin–orbit coupling, zero-point motion or temperature.", "known_errors": "On the cases calculated so far, the main method missed its check against published measurements, most of them taken from abstracts or at second hand: a crystal's lowest limit in shear differed from the stress at an indenter's first pop-in by 38% (1.9 GPa) at the median of 22 crystals, and was the higher in 12, and the order was right in 83% of the pairs whose measurements differ by over 30%. In a sample of cases, a finer k-mesh with less smearing moved most peaks by under 1%, but several metals' by up to 7%. Where a curve pauses, the mesh can also decide whether that pause counts as the first peak, and so change the value severalfold. Single points in a second code, our DFT code, on the same structures gave most peak stresses within 2%, and all over 1 GPa within 6%. Where PBEsol's peak was estimated in the same way as HSE06's, as a test, it missed that functional's own by 1% at the median, but by over 10% in a few cases.", "peak_stress_GPa": {"r2SCAN": 35.0, "PBEsol": 29.5, "RPBE": 30.5, "HSE06": 34.3}, "agreement": "The methods span 5.5 GPa, or 17% of their mean size.", "strain_at_the_peak_percent": {"r2SCAN": 31.5, "PBEsol": 28.0, "RPBE": 29.8}, "how_the_path_ends": {"r2SCAN": "The stress falls steeply or the crystal gives way between the peak and a strain of 32.4%.", "PBEsol and RPBE": "The stress passes through a smooth peak."}, "earlier_instability": "In r²SCAN no tested phonon or long wave is clearly unstable at a strain of 28.0%, where the stress is 98% of its highest.", "peak_stress_over_modulus_under_this_load_r2SCAN": 0.199, "unstrained_crystal": {"space_group": "P6_3mc (186)", "conventional_cell_to_which_the_indices_refer": {"r2SCAN": {"a_ang": 3.077, "c_ang": 15.102, "gamma": 120.0}, "PBEsol": {"a_ang": 3.081, "c_ang": 15.115, "gamma": 120.0}, "RPBE": {"a_ang": 3.108, "c_ang": 15.252, "gamma": 120.0}}, "modulus_under_this_load_from_the_elastic_constants_r2SCAN_GPa": 176, "the_same_from_a_parabola_through_the_path's_first_three_points_r2SCAN_GPa": 176, "structure_r2SCAN": {"cell_ang": [[3.077, 0.0, 0.0], [-1.539, 2.665, 0.0], [0.0, 0.0, 15.102]], "atoms_ang": ["Si 0.000 0.000 -0.001", "Si 0.000 0.000 7.550", "Si 0.000 1.777 2.518", "Si 1.539 0.888 10.068", "Si 1.539 0.888 5.032", "Si 0.000 1.777 12.583", "C 0.000 0.000 1.893", "C 0.000 0.000 9.443", "C 0.000 1.777 4.405", "C 1.539 0.888 11.956", "C 1.539 0.888 6.919", "C 0.000 1.777 14.470"]}}, "path_r2SCAN": {"columns": ["strain_percent", "stress_GPa", "energy_meV_per_atom", "volume_change_percent", "strain_along_z_percent", "the_Si–C_bond_that_stretches_most_ang", "gap_eV"], "rows": ["0.0 | 0.0 | 0.0 | 0.0 | 0.0 | 1.884 | 2.4", "1.4 | 2.46 | 1.1 | 0.0 | 0.0 | 1.888 | 2.35", "3.5 | 6.11 | 6.9 | 0.0 | 0.0 | 1.895 | 2.22", "7.0 | 12.0 | 27.4 | 0.0 | 0.1 | 1.907 | 1.94", "10.5 | 17.5 | 61.0 | -0.1 | 0.2 | 1.92 | 1.62", "14.0 | 22.4 | 106.5 | -0.1 | 0.4 | 1.934 | 1.29", "17.5 | 26.6 | 162.6 | -0.3 | 0.5 | 1.948 | 0.96", "21.0 | 30.0 | 227.8 | -0.4 | 0.6 | 1.963 | 0.62", "24.5 | 32.6 | 300.6 | -0.7 | 0.8 | 1.978 | 0.3", "28.0 | 34.5 | 378.5 | -1.0 | 0.8 | 1.995 | 0.0", "31.5 | 35.0 | 459.9 | -1.6 | 0.8 | 2.013 | 0.0"]}, "tests_of_stability_r2SCAN": {"columns": ["strain_percent", "lowest_phonon", "stiffness_of_the_softest_long_wave_GPa"], "rows": ["28.0 | 2.44 THz at Γ | 35.7"]}, "path_PBEsol_strain_percent_and_stress_GPa": "0.0 0.0; 1.4 2.23; 3.5 5.55; 7.0 10.9; 10.5 15.8; 14.0 20.2; 17.5 23.8; 21.0 26.7; 24.5 28.7; 28.0 29.5; 29.8 29.4", "path_RPBE_strain_percent_and_stress_GPa": "0.0 0.0; 1.4 2.21; 3.5 5.51; 7.0 10.8; 10.5 15.7; 14.0 20.1; 17.5 23.9; 21.0 26.9; 24.5 29.0; 28.0 30.3; 29.8 30.5; 30.6 30.5", "at_the_highest_stress_r2SCAN": {"space_group": "Cc (9)", "stresses_xx_yy_zz_yz_xz_xy_GPa_tension_positive": [-0.02, 0.0, 0.04, 0.0, 35.0, 0.0], "bonds_in_the_cell_with_their_lengths_unstrained_and_here_ang": ["2 Si–C: 1.88 to 2.01", "2 Si–C: 1.89 to 2.00", "2 Si–C: 1.88 to 1.98", "2 Si–C: 1.89 to 1.99", "2 Si–C: 1.89 to 1.97", "2 Si–C: 1.89 to 1.96", "4 Si–C: 1.88 to 1.86", "2 Si–C: 1.89 to 1.86", "2 Si–C: 1.88 to 1.82", "2 Si–C: 1.88 to 1.81", "2 Si–C: 1.89 to 1.81"], "structure": {"cell_ang": [[2.962, 0.0, 0.0], [-1.481, 2.705, 0.0], [4.757, 0.0, 15.215]], "atoms_ang": ["Si 0.008 0.277 0.024", "Si 2.386 -0.277 7.632", "Si 0.721 2.094 2.564", "Si 4.581 0.611 10.172", "Si 3.008 0.912 5.103", "Si 3.906 1.793 12.711", "C 0.620 0.365 1.879", "C 2.999 -0.365 9.486", "C 1.396 1.898 4.408", "C 5.256 0.808 12.016", "C 3.749 0.702 6.943", "C 4.647 2.003 14.550"]}}, "gaps_there_on_HSE06's_mesh_eV": {"HSE06": 0.8, "r2SCAN": 0.28}, "run_times": ["r²SCAN relaxation of the crystal, in VASP (12 atoms): 296 s on 32 vCPUs (Intel Xeon).", "r²SCAN relaxations along the path, in VASP, 4 runs (12 atoms): 1,242 to 2,079 s each on 32 vCPUs (AMD EPYC, Intel Xeon).", "r²SCAN single point at the peak, and a trial of moments, in VASP (12 atoms): 357 s on 32 vCPUs (AMD EPYC).", "HSE06 single point at the peak, in VASP (12 atoms): 157 s on 32 vCPUs (AMD EPYC).", "r²SCAN single point at the peak, in VASP (12 atoms): 29 s on 32 vCPUs (AMD EPYC).", "r²SCAN phonons and stiffness of the unstrained crystal, in VASP (36 atoms): 3,722 s on 32 vCPUs (AMD EPYC).", "r²SCAN phonons and stiffness of the strained crystal, in VASP (12 atoms): 4,089 s on 32 vCPUs (AMD EPYC).", "PBEsol relaxation of the crystal, in VASP (12 atoms): 91 s on 32 vCPUs (AMD EPYC).", "PBEsol relaxations along the path, in VASP, 2 runs (12 atoms): 1,094 to 1,423 s each on 32 vCPUs (AMD EPYC).", "RPBE relaxation of the crystal, in VASP (12 atoms): 115 s on 32 vCPUs (Intel Xeon).", "RPBE relaxations along the path, in VASP, 2 runs (12 atoms): 1,285 to 1,407 s each on 32 vCPUs (AMD EPYC, Intel Xeon)."]}